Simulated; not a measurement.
{"formula": "RaCm2Si2S8", "space_group": "Cc", "property": "orbital make-up of the electronic states", "method": {"name": "r²SCAN+rVV10, with Löwdin's projections of the states", "program": "our DFT code", "known_error": "In our tests on 61 crystals, our DFT code and VASP agreed within 0.05 eV on a centre and 1 point on a share nine times in ten, but another choice of orbitals often changes a share by 10 to 60% of itself, and typically moves a centre by 0.1 eV, or by 0.3 for an early metal's d and 0.7 for a metal's p."}, "notes": ["Our DFT code projects the states on free atoms' orbitals, made orthogonal by Löwdin's method, and our own script averages over energy, so counts and shares are approximate.", "A shell's centre is the mean energy of the middle 80% of its filled states, over all its element's atoms, and its marks are the means around their 10% and 90% points. Its count includes its share of the bonds, so a formally empty shell has one too.", "Energies are from the valence-band top, and states are counted down to −12 eV, or −17 for Cm 6d, Si 3p and S 3p. A shell may have gaps between its marks, so its centre is a mean and needn't be a level. Weight in a distant band can pull a mark far out, and the centre too.", "In reality the 5f states of Cm are much changed by spin–orbit coupling and by correlation, which are left out, so their figures are only a rough guide.", "The shares of the highest filled and the lowest empty state are means over any states that are degenerate with them. Those within 0.3 eV can differ, since a flatter band nearby can outweigh that state.", "The rest of the states lies in shells that aren't named, such as most elements' outer s, or in no orbital, as between the atoms. Most metals' empty p shells aren't projected on, so their neighbours' counts and shares take in part of that weight.", "The empty d shell of Ra is projected on for the shares, and not for the counts.", "The d shells of Ra and Cm are wide enough to take in part of the neighbours' states, so their weight in the filled states can be too high.", "The remaining notes are on the crystal's structure and ground state.", "Nearly all the compounds of Cm and Ra from which the hull is built are copies of like elements' compounds, so a missing competing phase is likelier than usual.", "The gap in r²SCAN+rVV10 is typically 20 to 30% too narrow, by our tests.", "With spin–orbit coupling a gap in r²SCAN+rVV10 is usually too narrow, so it needn't be nearer the real one than the gap without.", "r²SCAN+rVV10 can choose the wrong magnetic order, or give one to a crystal that really has none."], "caution": "The crystal's structure or ground state is in some doubt; see the notes after the results.", "values": {"filled_shells": {"Cm 6d": {"electrons_per_atom": 1.8, "centre_eV": null, "lower_mark_eV": null, "upper_mark_eV": -0.8}, "Cm 5f": {"electrons_per_atom": 7.1, "centre_eV": -2.48, "lower_mark_eV": -2.8, "upper_mark_eV": -1.8}, "Si 3p": {"electrons_per_atom": 2.2, "centre_eV": null, "lower_mark_eV": null, "upper_mark_eV": -2.9}, "S 3p": {"electrons_per_atom": 4.7, "centre_eV": -2.16, "lower_mark_eV": -4.7, "upper_mark_eV": -0.5}}, "shares_within_0.3_eV_of_the_valence_band_top_percent": {"S 3p": 88, "Cm 6d": 3, "Cm 5f": 3, "Ra 6d": 2, "Si 3p": 1, "the rest": 3}, "shares_within_0.3_eV_of_the_conduction_band_bottom_percent": {"Cm 5f": 94, "S 3p": 1, "Cm 6d": 1, "the rest": 3}, "shares_of_the_highest_filled_state_percent": {"S 3p": 88, "Cm 6d": 4, "Cm 5f": 3, "Ra 6d": 2, "the rest": 3}, "shares_of_the_lowest_empty_state_percent": {"Cm 5f": 85, "Cm 6d": 3, "S 3p": 2, "Ra 6d": 2, "Si 3p": 1, "the rest": 7}, "other_spins_edge_below_the_valence_band_top_eV": 0.11, "other_spins_edge_above_the_conduction_band_bottom_eV": 0.37, "top_and_bottom_have_opposite_spins": true}, "structure": {"cell": {"a": 15.289, "b": 9.32, "c": 10.229, "beta": 119.1}, "sites": [["Ra", "4a", 0, 0.0622, 0], ["Cm", "4a", 0.1632, 0.4032, 0.5081], ["Cm", "4a", 0.318, 0.061, 0.0159], ["Si", "4a", 0.2371, 0.2687, 0.24], ["Si", "4a", 0.3996, 0.2209, 0.7741], ["S", "4a", 0.1684, 0.2699, 1.0007], ["S", "4a", 0.1678, 0.146, 0.3443], ["S", "4a", 0.2282, 0.4826, 0.3027], ["S", "4a", 0.2508, 0.1467, 0.706], ["S", "4a", 0.3769, 0.1719, 0.311], ["S", "4a", 0.3792, 0.4233, 0.6722], ["S", "4a", 0.4814, 0.2153, 0.0137], ["S", "4a", 0.4852, 0.0923, 0.7088]], "relaxed_in": "r²SCAN+rVV10", "starting_structure": "a guess, made by putting other elements into another crystal's structure, with its cell estimated from like compounds, by learned potentials and a fit to DFT's volumes"}, "ground_state": {"method": "r²SCAN+rVV10", "program": "our DFT code", "energy_above_hull_meV_per_atom": 4, "magnetic_order": "ferromagnetic", "kind_of_order_is_decided_in_this_method": false}, "notes_on_the_results": {"notes": ["Part of Cm 6d lies far down, among the s bands, which pull its lower mark down to −12.4 eV, and can pull its centre too, which comes out at −3.87 eV, so neither is given as a value.", "Part of Si 3p lies far down, among the s bands, which pull its lower mark down to −12.4 eV, and can pull its centre too, which comes out at −6.72 eV, so neither is given as a value.", "The remaining notes are on the crystal's structure and ground state.", "The magnetic order is undecided, since the lowest states are too close to rank with confidence."]}, "run_times": {"this_property": ["Our DFT code, r²SCAN+rVV10 single point with density of states, 2 runs (26 atoms, 48 k-points, 448-point k-mesh for the density of states, spin-polarised): 12 to 14 min each on 16 vCPUs (Intel Xeon).", "Of these, the runs added for the analysis of the shells (methods run: r²SCAN+rVV10) used 3.7 vCPU-hours.", "Of these, the runs added for the analysis of the band edges (methods run: r²SCAN+rVV10) used 3.2 vCPU-hours.", "A calculation may also rest on runs that weren't added for it."]}}